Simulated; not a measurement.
{"series": "The 180° wall on (010), with the tetragonal pattern kept and the polar layers in register, moving so that each oxygen stays within its own tetrahedron of cations, in HfO₂ with about 25% of its Hf replaced, in arrangement 1", "what_changes": "the guests", "about": "These values are gathered from the members' own records, and the series may have further members that aren't given here. A pair of members is compared in the methods that have both. The methods disagree on it if two put it in opposite orders, each by more than any stated margin, and it's otherwise too close to tell if one is within that margin. Signs are counted likewise. A percentage is null where the mean size is within the margin. Agreement between methods doesn't show that they're right.", "quantities": [{"quantity": "the wall's energy, in mJ/m²", "methods_and_checks": ["Plane-wave PAW DFT at 0 K in the DFT code. The structures are r²SCAN+rVV10's, and the other methods are single points on those, scaled to their own lattices. No directly measured wall energy was found to check these against."], "members": [{"member": "Ce", "note": "As those two cells relaxed, 3 of their 36 rows moved by over a third of a reversal, so the walls aren't all flat.", "r²SCAN+rVV10": 83.0, "r²SCAN": 77.0, "PBEsol": 71.0, "LDA": 61.0, "HSE06": 94.0}, {"member": "Zr", "r²SCAN+rVV10": 401.0, "r²SCAN": 367.0, "PBEsol": 376.0, "LDA": 423.0, "HSE06": 352.0}], "agreement": {"margin": 10.0, "all methods": {"on_each_member's_sign": {"agree": 2, "disagree": 0}, "on_each_pair's_order": {"agree": 1, "disagree": 0}}, "r²SCAN against r²SCAN+rVV10": {"on_each_member's_sign": {"agree": 2, "disagree": 0}, "on_each_pair's_order": {"agree": 1, "disagree": 0}, "mean_difference": -20.0, "mean_absolute_difference_as_percent_of_the_mean_size": 8.3, "mean_absolute_difference_in_changes_between_members_as_percent_of_their_mean_size": 8.8}, "PBEsol against r²SCAN+rVV10": {"on_each_member's_sign": {"agree": 2, "disagree": 0}, "on_each_pair's_order": {"agree": 1, "disagree": 0}, "mean_difference": -18.5, "mean_absolute_difference_as_percent_of_the_mean_size": 7.6, "mean_absolute_difference_in_changes_between_members_as_percent_of_their_mean_size": 4.1}, "LDA against r²SCAN+rVV10": {"on_each_member's_sign": {"agree": 2, "disagree": 0}, "on_each_pair's_order": {"agree": 1, "disagree": 0}, "mean_difference": 0.0, "mean_absolute_difference_as_percent_of_the_mean_size": 9.1, "mean_absolute_difference_in_changes_between_members_as_percent_of_their_mean_size": 13.8}, "HSE06 against r²SCAN+rVV10": {"on_each_member's_sign": {"agree": 2, "disagree": 0}, "on_each_pair's_order": {"agree": 1, "disagree": 0}, "mean_difference": -19.0, "mean_absolute_difference_as_percent_of_the_mean_size": 12.4, "mean_absolute_difference_in_changes_between_members_as_percent_of_their_mean_size": 18.9}}}]}